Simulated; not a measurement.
{"formula": "RbCl2F7", "space_group": "P-1", "property": "Bader charges", "method": {"name": "r²SCAN, with Bader's analysis of the density", "program": "our DFT code", "known_error": "In our tests on over 100 crystals, our DFT code's and VASP's mean charges of an element differed by 0.01 e in the median, and by about 0.3 e at most, in perchlorates, where our DFT code's match a calculation with all the electrons."}, "notes": ["Sites are numbered by element in the order of the structure's list, and are given only where an element's atoms differ by 0.05 e or more.", "A Bader charge is not an oxidation state: in a salt it's usually smaller, and in an alloy it also counts how the atoms share the space.", "Our own script averages the atoms' charges, and gives any maximum of the density on a bond between two like atoms of a non-metal or metalloid to those atoms.", "The remaining notes are on the crystal's structure and ground state.", "The gap of a halide in r²SCAN is typically 25 to 35% too narrow, by our tests."], "caution": "The crystal's structure or ground state is in some doubt; see the notes after the results.", "values": {"mean_charges_e": {"Rb": 0.94, "Cl": 1.27, "F": -0.5}, "charges_of_unlike_sites_e": {"F1": -0.43, "F2": -0.52, "F3": -0.51, "F4": -0.52, "F5": -0.52, "F6": -0.53, "F7": -0.45}, "mean_basin_volumes_Å3": {"Rb": 26.3, "Cl": 14.8, "F": 15.2}}, "structure": {"cell": {"a": 7.726, "b": 7.152, "c": 7.917, "alpha": 110.82, "beta": 119.14, "gamma": 96.87}, "sites": [["Rb", "2i", 0.0795, 0.2912, 0.2918], ["Cl", "2i", 0.248, 0.3211, 0.8485], ["Cl", "2i", 0.4538, 0.9206, 0.6596], ["F", "2i", 0.1366, 0.4318, 0.9739], ["F", "2i", 0.1801, 0.77, 0.5216], ["F", "2i", 0.2342, 0.1188, 0.9253], ["F", "2i", 0.2516, 0.5272, 0.7711], ["F", "2i", 0.2682, 0.9447, 0.2028], ["F", "2i", 0.3883, 0.193, 0.6851], ["F", "2i", 0.4969, 0.6856, 0.6158]], "relaxed_in": "r²SCAN", "starting_structure": "a guess, made by putting other elements into another crystal's structure, and relaxing or resizing it with learned potentials"}, "ground_state": {"method": "r²SCAN", "program": "our DFT code", "energy_above_hull_meV_per_atom": 3, "magnetic_order": "none"}, "notes_on_the_results": {"notes": ["The basins leave out 2% of the cell, where the density is under 0.001 electrons per bohr³.", "The remaining notes are on the crystal's structure and ground state.", "The crystal's relaxation moved far from the starting structure."]}, "run_times": {"this_property": ["Our DFT code, r²SCAN single point with Bader charges (20 atoms, 150 k-points): 27 s on 16 vCPUs (Intel Xeon)."]}}